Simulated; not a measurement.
{"property": "ideal tensile strength", "host": "WC", "host_structure": "WC-type", "load": "tension along [1 0 -1 0]", "series": ["Ideal strengths of WC-type WC", "The ideal strength of WC-type crystals in tension along [1 0 -1 0]"], "definition": "The crystal is stretched along [1 0 -1 0], which is z, with its atoms and the other five stresses relaxed. The x axis is along [-1 2 -1 0]. The ideal strength is the first peak of the true stress against the engineering strain, along a path that keeps the cell's periodicity and the symmetry that the load leaves. It is an upper bound for a crystal with no defects, and real ones usually fail far below it.", "method": "r²SCAN, PBEsol and RPBE each relaxed the crystal and followed its own path, in VASP 6.6.1 (a patched build), in a cell of 2 atoms with 9,261 k-points and Methfessel–Paxton smearing of 0.2 eV. All values are from plane waves to 600 eV and the PAW datasets W_sv_GW and C_GW_new. Stresses were corrected for the basis's Pulay stress. An optimiser of ours relaxed whatever the load's symmetry leaves free, until what was left should change the stress by about 1% or 0.02 GPa, though a point, even the peak, can be some 6% high where the crystal is about to give way. The highest point was then nudged, within that symmetry, and relaxed again more tightly. A fall of under 2% or 0.12 GPa isn't counted as a peak. The peak is the highest calculated point, so its strain can be off by half a step, and its stress can be about 2% low. The runs had no spin, and at the highest stress a start from parallel moments found no lower state. r²SCAN's path was tested near its highest stress, and further back if it was unstable there. The test took the phonons by finite displacements (Phonopy), at the 16 wavevectors of a supercell of 32 atoms with 216 k-points, and long waves in every direction from the elastic constants under that stress. It misses instabilities at other wavevectors, and any that has healed by that strain. Wavevectors are in the conventional cell's reciprocal vectors. There is no spin–orbit coupling, zero-point motion or temperature.", "known_errors": "On the cases calculated so far, the main method missed its check against published measurements, most of them taken from abstracts or at second hand: the limit in tension should be at least the strength of the best whiskers, nanowires and sheets, and was 2.4 times that at the median of 31 axes. But it was over 10% below in 5, mostly fcc metals along [1 1 0], whose measurements are themselves doubtful. Over all, the order was right in 84% of the pairs whose measurements differ by over 30%. In a sample of cases, a finer k-mesh with less smearing moved most peaks by under 1%, but several metals' by up to 7%. Where a curve pauses, the mesh can also decide whether that pause counts as the first peak, and so change the value severalfold. Single points in a second code, our DFT code, on the same structures gave most peak stresses within 2%, and all over 1 GPa within 6%. A metal's first slope is less certain than its peak. ", "peak_stress_GPa": {"r2SCAN": 78.3, "PBEsol": 79.3, "RPBE": 70.7}, "agreement": "The methods span 8.6 GPa, or 11% of their mean size.", "strain_at_the_peak_percent": {"r2SCAN": 22.5, "PBEsol": 22.5, "RPBE": 22.5}, "how_the_path_ends": {"r2SCAN, PBEsol and RPBE": "The stress passes through a smooth peak."}, "earlier_instability": "In r²SCAN no tested phonon or long wave is clearly unstable at a strain of 20.0%, where the stress is 99% of its highest.", "peak_stress_over_modulus_under_this_load_r2SCAN": 0.122, "unstrained_crystal": {"space_group": "P-6m2 (187)", "conventional_cell_to_which_the_indices_refer": {"r2SCAN": {"a_ang": 2.912, "c_ang": 2.836, "gamma": 120.0}, "PBEsol": {"a_ang": 2.899, "c_ang": 2.828, "gamma": 120.0}, "RPBE": {"a_ang": 2.933, "c_ang": 2.857, "gamma": 120.0}}, "modulus_under_this_load_from_the_elastic_constants_r2SCAN_GPa": 642, "the_same_from_a_parabola_through_the_path's_first_three_points_r2SCAN_GPa": 644, "structure_r2SCAN": {"cell_ang": [[-1.456, 0.0, 2.522], [2.912, 0.0, 0.0], [0.0, 2.836, 0.0]], "atoms_ang": ["W 0.000 0.000 0.000", "C 1.456 1.418 0.841"]}}, "path_r2SCAN": {"columns": ["strain_percent", "stress_GPa", "energy_meV_per_atom", "volume_change_percent", "strain_along_x_percent", "strain_along_y_percent", "the_W–C_bond_that_stretches_most_ang"], "rows": ["0.0 | 0.0 | 0.0 | 0.0 | 0.0 | 0.0 | 2.199", "1.0 | 6.36 | 2.1 | 0.6 | -0.3 | -0.1 | 2.208", "2.5 | 15.6 | 12.7 | 1.5 | -0.6 | -0.3 | 2.222", "5.0 | 29.4 | 49.0 | 3.1 | -1.2 | -0.6 | 2.248", "7.5 | 41.9 | 105.7 | 4.7 | -1.7 | -0.9 | 2.278", "10.0 | 52.7 | 180.5 | 6.5 | -2.0 | -1.2 | 2.31", "12.5 | 61.5 | 270.2 | 8.3 | -2.3 | -1.5 | 2.344", "15.0 | 68.6 | 371.7 | 10.0 | -2.6 | -1.7 | 2.383", "17.5 | 73.9 | 482.4 | 12.0 | -2.8 | -1.9 | 2.427", "20.0 | 77.2 | 599.3 | 14.0 | -3.1 | -2.0 | 2.479", "22.5 | 78.3 | 719.5 | 16.1 | -3.2 | -2.0 | 2.539", "25.0 | 77.6 | 839.8 | 18.3 | -3.3 | -2.1 | 2.602", "27.5 | 74.8 | 957.0 | 20.7 | -3.4 | -2.0 | 2.676"]}, "tests_of_stability_r2SCAN": {"columns": ["strain_percent", "lowest_phonon", "stiffness_of_the_softest_long_wave_GPa"], "rows": ["20.0 | 2.48 THz at q = (0.25, -0.5, 0.5) | 32.3"]}, "path_PBEsol_strain_percent_and_stress_GPa": "0.0 0.02; 1.0 6.26; 2.5 15.3; 5.0 29.1; 7.5 41.4; 10.0 52.2; 12.5 61.1; 15.0 68.4; 17.5 74.0; 20.0 77.7; 22.5 79.3; 25.0 79.3; 27.5 77.0", "path_RPBE_strain_percent_and_stress_GPa": "0.0 -0.01; 1.0 5.83; 2.5 14.3; 5.0 27.0; 7.5 38.3; 10.0 48.1; 12.5 56.1; 15.0 62.6; 17.5 67.2; 20.0 70.0; 22.5 70.7; 25.0 69.8; 27.5 66.8", "at_the_highest_stress_r2SCAN": {"space_group": "Amm2 (38)", "stresses_xx_yy_zz_yz_xz_xy_GPa_tension_positive": [0.02, 0.1, 78.3, 0.0, 0.0, 0.0], "bonds_in_the_cell_with_their_lengths_unstrained_and_here_ang": ["2 W–C: 2.20 to 2.54", "4 W–C: 2.20 to 2.20"], "structure": {"cell_ang": [[-1.409, 0.0, 3.089], [2.818, 0.0, 0.0], [0.0, 2.778, 0.0]], "atoms_ang": ["W 0.000 0.000 0.033", "C 1.409 1.389 0.997"]}}, "run_times": ["r²SCAN relaxation of the crystal, in VASP (2 atoms): 256 s on 16 vCPUs (AMD EPYC).", "r²SCAN relaxations along the path, in VASP (2 atoms): 1,149 s on 16 vCPUs (AMD EPYC).", "r²SCAN single point at the peak, and a trial of moments, in VASP (2 atoms): 307 s on 16 vCPUs (AMD EPYC).", "r²SCAN phonons and stiffness of the unstrained crystal, in VASP (32 atoms): 1,684 s on 32 vCPUs (Intel Xeon).", "r²SCAN phonons and stiffness of the strained crystal, in VASP (32 atoms): 4,943 s on 32 vCPUs (Intel Xeon).", "PBEsol relaxation of the crystal, in VASP (2 atoms): 64 s on 16 vCPUs (AMD EPYC).", "PBEsol relaxations along the path, in VASP (2 atoms): 508 s on 16 vCPUs (AMD EPYC).", "RPBE relaxation of the crystal, in VASP (2 atoms): 47 s on 16 vCPUs (AMD EPYC).", "RPBE relaxations along the path, in VASP (2 atoms): 562 s on 16 vCPUs (AMD EPYC)."]}